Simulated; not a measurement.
{"material": "amorphous Al₅₄Si₄₆ oxynitride with 36% N", "family": "silicate, aluminate and oxynitride glasses", "design": {"Al": 54, "Mg": 0, "Sr": 0, "La": 0, "Y": 0, "Sc": 0, "Ta": 0, "Ti": 0, "nitrogen": 36}, "nominal_atomic_percent": {"Al": 21.9, "Si": 18.65, "O": 38.05, "N": 21.4}, "method": "One small cell of this glass, which a learned potential quenched from the melt. r²SCAN in the DFT code relaxed the atoms without spin, in a cell whose volume the potential had set, and HSE06 was run on the result. A gap lies between a cell's highest filled and lowest empty levels at Γ, so tail and defect states count. The formation energy is from the elements' crystals and O₂ and N₂ molecules, with no correction. The quench is many orders of magnitude faster than any real melt's, and the glass has no hydrogen or pores, so a deposited film may be denser or lighter. This composition may crystallise, unmix or lose nitrogen when it is really melted.", "check_against_measurements": "None of these values has been checked against measurements.", "atoms_in_the_cell": {"Al": 17, "N": 17, "O": 30, "Si": 15}, "shows_crystalline_order": false, "formation_energy_ev_per_atom": -2.289, "r2scan_gap_ev": 3.732, "hse06_gap_ev": 4.661, "relaxation": {"converged": true, "steps": 6, "energy_change_ev": -0.076, "largest_force_left_ev_per_angstrom": 0.018}, "structure_from_the_learned_potential": {"cubic_cell_side_angstrom": 9.796, "positions_angstrom": {"Al": [[1.509, 8.451, 1.416], [0.065, 0.616, 3.914], [7.982, 5.363, 1.089], [8.687, 3.403, 5.094], [8.792, 8.629, 6.874], [6.041, 4.26, 6.418], [8.427, 0.315, 0.154], [5.93, 7.248, 7.075], [3.355, 4.156, 4.487], [5.704, 2.085, 4.166], [2.893, 8.751, 8.913], [6.155, 8.934, 4.961], [2.585, 2.522, 7.103], [7.928, 6.11, 8.34], [4.129, 9.78, 6.4], [5.115, 5.831, 9.796], [0.842, 6.387, 8.765]], "N": [[4.679, 3.446, 3.202], [7.717, 6.919, 2.045], [2.946, 9.665, 4.992], [4.97, 2.32, 0.435], [0.202, 0.01, 5.868], [1.546, 0.338, 2.724], [4.1, 0.598, 2.282], [9.082, 2.244, 3.711], [6.716, 3.62, 4.832], [3.486, 3.688, 8.236], [5.268, 7.37, 0.949], [6.615, 0.03, 0.486], [2.863, 7.86, 2.734], [1.824, 5.627, 7.36], [1.278, 7.302, 5.146], [9.417, 6.98, 7.41], [7.481, 4.039, 2.234]], "O": [[8.717, 2.398, 6.527], [6.603, 1.57, 2.66], [5.9, 8.54, 3.338], [4.074, 4.868, 0.94], [8.758, 9.094, 3.464], [2.625, 2.911, 5.426], [4.517, 6.232, 8.113], [4.607, 8.884, 8.678], [9.551, 4.927, 5.442], [4.908, 8.202, 6.061], [2.413, 8.887, 7.265], [6.038, 3.058, 7.671], [1.873, 7.492, 9.676], [6.911, 7.731, 8.553], [2.289, 0.124, 0.304], [7.327, 8.307, 6.051], [2.333, 5.292, 3.678], [9.26, 5.642, 9.634], [1.18, 1.824, 7.791], [0.528, 7.079, 2.479], [6.859, 5.725, 6.909], [2.531, 2.739, 1.49], [8.85, 0.201, 8.162], [4.314, 4.907, 5.935], [6.793, 5.3, 9.551], [9.448, 8.816, 0.94], [3.982, 1.355, 7.565], [5.7, 5.93, 3.372], [5.542, 0.776, 5.292], [8.685, 1.831, 0.967]], "Si": [[4.754, 2.582, 8.505], [0.594, 6.084, 6.211], [3.442, 5.146, 7.41], [1.692, 8.865, 5.793], [5.854, 8.483, 9.643], [3.093, 9.403, 3.355], [1.845, 6.809, 3.569], [6.083, 7.24, 2.426], [2.55, 1.131, 1.595], [6.228, 4.407, 3.351], [8.92, 7.993, 2.322], [8.126, 2.452, 2.346], [4.054, 3.398, 1.508], [9.668, 1.266, 7.09], [5.574, 1.003, 1.411]]}}, "structure_relaxed_by_dft": {"cubic_cell_side_angstrom": 9.796, "positions_angstrom": {"Al": [[1.512, 8.448, 1.429], [0.044, 0.613, 3.897], [7.99, 5.356, 1.079], [8.697, 3.413, 5.091], [8.805, 8.623, 6.861], [6.037, 4.258, 6.413], [8.426, 0.315, 0.16], [5.936, 7.236, 7.058], [3.336, 4.146, 4.506], [5.712, 2.093, 4.167], [2.875, 8.767, 8.912], [6.175, 8.931, 4.952], [2.577, 2.519, 7.122], [7.931, 6.113, 8.352], [4.136, 9.792, 6.391], [5.108, 5.816, 0.003], [0.854, 6.381, 8.755]], "N": [[4.674, 3.44, 3.214], [7.712, 6.916, 2.024], [2.946, 9.691, 4.992], [4.968, 2.311, 0.439], [0.203, 0.016, 5.859], [1.532, 0.323, 2.718], [4.086, 0.615, 2.278], [9.082, 2.255, 3.712], [6.722, 3.62, 4.826], [3.471, 3.688, 8.247], [5.254, 7.359, 0.944], [6.619, 0.01, 0.5], [2.883, 7.858, 2.745], [1.825, 5.631, 7.333], [1.286, 7.318, 5.142], [9.422, 6.983, 7.417], [7.475, 4.037, 2.226]], "O": [[8.745, 2.418, 6.533], [6.606, 1.568, 2.654], [5.906, 8.533, 3.333], [4.087, 4.856, 0.97], [8.735, 9.098, 3.456], [2.605, 2.912, 5.449], [4.529, 6.212, 8.117], [4.594, 8.894, 8.692], [9.551, 4.937, 5.448], [4.917, 8.212, 6.062], [2.417, 8.883, 7.26], [6.037, 3.069, 7.679], [1.877, 7.491, 9.68], [6.888, 7.731, 8.54], [2.276, 0.135, 0.306], [7.346, 8.292, 6.032], [2.306, 5.282, 3.71], [9.26, 5.639, 9.623], [1.189, 1.79, 7.807], [0.548, 7.114, 2.48], [6.874, 5.719, 6.907], [2.52, 2.748, 1.5], [8.844, 0.207, 8.153], [4.316, 4.9, 5.947], [6.795, 5.301, 9.55], [9.446, 8.812, 0.938], [3.997, 1.366, 7.558], [5.696, 5.925, 3.355], [5.55, 0.769, 5.274], [8.694, 1.826, 0.971]], "Si": [[4.749, 2.594, 8.509], [0.59, 6.098, 6.202], [3.438, 5.142, 7.416], [1.698, 8.874, 5.788], [5.846, 8.473, 9.643], [3.099, 9.403, 3.354], [1.865, 6.814, 3.578], [6.08, 7.234, 2.417], [2.523, 1.139, 1.597], [6.228, 4.406, 3.345], [8.913, 7.988, 2.323], [8.138, 2.455, 2.346], [4.047, 3.382, 1.516], [9.677, 1.268, 7.088], [5.572, 0.999, 1.415]]}}, "run_times": ["a learned potential's quench at 7 K/ps in LAMMPS, 4 melts to a run, 4 runs (402 atoms): 4,252 to 4,402 s each on 4 vCPUs (AMD EPYC).", "a learned potential's quench of 6 small cells in LAMMPS (79 atoms): 249 s on 4 vCPUs (AMD EPYC).", "r²SCAN relaxation, 6 runs (79 to 81 atoms): 17 to 72 s each on 16 vCPUs (AMD EPYC, Intel Xeon).", "r²SCAN single point, 6 runs (79 to 81 atoms): 5 to 10 s each on 16 vCPUs (AMD EPYC).", "HSE06 single point, 6 runs (79 to 81 atoms): 10 to 32 s each on 16 vCPUs (AMD EPYC, Intel Xeon)."]}